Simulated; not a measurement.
{"series": "Cu clusters on graphene", "what_changes": "the number of atoms", "about": "These values are gathered from the members' own records, and the series may have further members that aren't given here. A pair of members is compared in the methods that have both. The methods disagree on it if two put it in opposite orders, each by more than any stated margin, and it's otherwise too close to tell if one is within that margin. Signs are counted likewise. A percentage is null where the mean size is within the margin. Agreement between methods doesn't show that they're right.", "quantities": [{"quantity": "binding of the last atom, against a lone adatom, in eV", "methods_and_checks": ["Slab DFT in our DFT code, on the lowest flat and heaped clusters that a search with learned potentials and DFT found. Each semilocal method relaxed those, and any hybrid's or VASP's values are single points. A positive binding is a gain. One that breaks or much stretches a bond of the slab counts as reacted, and is used only where no other was found, or where most clusters react. A cluster is heaped if an atom sits on top of others, or stands over 1.2 Å above one and clearly further from the slab, so an upright one counts. Any other is called flat, and can be tilted, puckered or even three-dimensional. Either may be a saddle. This method missed our own marks against measurements. In r²SCAN+rVV10, dimers' binding on metals had a median error of 47% (0.09 eV; always guessing the measured median gives 34%), too strong in 6 of 14, with the right sign in 10 of 11 changes over 0.1 eV. Lone atoms' binding, nearly all on metals, had a median error of 26% (0.53 eV; always guessing the measured median gives 15%), too strong in 21 of 26, with the right sign in 48 of 62 changes over 0.1 eV. Whether the flat cluster of six is the lower gave the observed wetting in 50 of 59 pairs, and wrongly said 'wets' in 9 and 'does not wet' in 0, while guessing that metals alone are wetted gets 50. No nitride, silica or passivated face was among these. The search can miss a form's lowest cluster, and the slab, its mesh or a sheet's cell can be too small. A search of twice the effort from another seed, on 25 random pairs whose surface mostly stays intact, ended over 0.1 eV lower for 8 of 129 structures and as much higher for 1 (by at most 1.2 eV, or 11% of that one's binding against free atoms). It found 6 forms that the first hadn't, and missed 3. With a denser mesh (and a metal one layer thicker) or a wider sheet, the binding per atom of 12 clusters of four against free atoms moved by at most 0.09 eV (2%). Heaped less flat moved by at most 0.11 eV (10% of its mean size), but for one case whose new search missed the lowest heap, by 2.0 eV."], "members": [{"member": "2 atoms", "r²SCAN+rVV10": 2.07, "PBEsol": 2.27, "rev-vdW-DF2": 2.21}, {"member": "3 atoms", "r²SCAN+rVV10": 1.64, "PBEsol": 1.73, "rev-vdW-DF2": 1.41}, {"member": "4 atoms", "r²SCAN+rVV10": 1.88, "PBEsol": 1.97, "rev-vdW-DF2": 1.91}, {"member": "5 atoms", "r²SCAN+rVV10": 2.08, "PBEsol": 2.17, "rev-vdW-DF2": 1.98}, {"member": "6 atoms", "note": "Its flat form's atoms differ in height by 1.2 Å, so that form isn't a level layer.", "r²SCAN+rVV10": 2.37, "PBEsol": 2.39, "rev-vdW-DF2": 2.19}], "agreement": {"margin": 0.05, "all methods": {"on_each_member's_sign": {"agree": 5, "disagree": 0}, "on_each_pair's_order": {"agree": 8, "disagree": 0, "too_close_to_tell": 2}}, "PBEsol against r²SCAN+rVV10": {"on_each_member's_sign": {"agree": 5, "disagree": 0}, "on_each_pair's_order": {"agree": 9, "disagree": 0, "too_close_to_tell": 1}, "mean_difference": 0.098, "mean_absolute_difference_as_percent_of_the_mean_size": 4.9, "mean_absolute_difference_in_changes_between_members_as_percent_of_their_mean_size": 21.7}, "rev-vdW-DF2 against r²SCAN+rVV10": {"on_each_member's_sign": {"agree": 5, "disagree": 0}, "on_each_pair's_order": {"agree": 8, "disagree": 0, "too_close_to_tell": 2}, "mean_difference": -0.068, "mean_absolute_difference_as_percent_of_the_mean_size": 6.8, "mean_absolute_difference_in_changes_between_members_as_percent_of_their_mean_size": 57.2}}}, {"quantity": "energy per atom over the bulk metal, in eV", "methods_and_checks": ["Slab DFT in our DFT code, on the lowest flat and heaped clusters that a search with learned potentials and DFT found. Each semilocal method relaxed those, and any hybrid's or VASP's values are single points. A positive binding is a gain. One that breaks or much stretches a bond of the slab counts as reacted, and is used only where no other was found, or where most clusters react. A cluster is heaped if an atom sits on top of others, or stands over 1.2 Å above one and clearly further from the slab, so an upright one counts. Any other is called flat, and can be tilted, puckered or even three-dimensional. Either may be a saddle. This method missed our own marks against measurements. In r²SCAN+rVV10, dimers' binding on metals had a median error of 47% (0.09 eV; always guessing the measured median gives 34%), too strong in 6 of 14, with the right sign in 10 of 11 changes over 0.1 eV. Lone atoms' binding, nearly all on metals, had a median error of 26% (0.53 eV; always guessing the measured median gives 15%), too strong in 21 of 26, with the right sign in 48 of 62 changes over 0.1 eV. Whether the flat cluster of six is the lower gave the observed wetting in 50 of 59 pairs, and wrongly said 'wets' in 9 and 'does not wet' in 0, while guessing that metals alone are wetted gets 50. No nitride, silica or passivated face was among these. The search can miss a form's lowest cluster, and the slab, its mesh or a sheet's cell can be too small. A search of twice the effort from another seed, on 25 random pairs whose surface mostly stays intact, ended over 0.1 eV lower for 8 of 129 structures and as much higher for 1 (by at most 1.2 eV, or 11% of that one's binding against free atoms). It found 6 forms that the first hadn't, and missed 3. With a denser mesh (and a metal one layer thicker) or a wider sheet, the binding per atom of 12 clusters of four against free atoms moved by at most 0.09 eV (2%). Heaped less flat moved by at most 0.11 eV (10% of its mean size), but for one case whose new search missed the lowest heap, by 2.0 eV."], "members": [{"member": "2 atoms", "r²SCAN+rVV10": 2.48, "PBEsol": 2.39, "rev-vdW-DF2": 2.09}, {"member": "3 atoms", "r²SCAN+rVV10": 2.28, "PBEsol": 2.2, "rev-vdW-DF2": 1.99}, {"member": "4 atoms", "r²SCAN+rVV10": 2.12, "PBEsol": 2.04, "rev-vdW-DF2": 1.81}, {"member": "5 atoms", "r²SCAN+rVV10": 1.98, "PBEsol": 1.9, "rev-vdW-DF2": 1.7}, {"member": "6 atoms", "note": "Its flat form's atoms differ in height by 1.2 Å, so that form isn't a level layer.", "r²SCAN+rVV10": 1.84, "PBEsol": 1.77, "rev-vdW-DF2": 1.58}], "agreement": {"margin": 0.04, "all methods": {"on_each_member's_sign": {"agree": 5, "disagree": 0}, "on_each_pair's_order": {"agree": 10, "disagree": 0}}, "PBEsol against r²SCAN+rVV10": {"on_each_member's_sign": {"agree": 5, "disagree": 0}, "on_each_pair's_order": {"agree": 10, "disagree": 0}, "mean_difference": -0.08, "mean_absolute_difference_as_percent_of_the_mean_size": 3.7, "mean_absolute_difference_in_changes_between_members_as_percent_of_their_mean_size": 2.5}, "rev-vdW-DF2 against r²SCAN+rVV10": {"on_each_member's_sign": {"agree": 5, "disagree": 0}, "on_each_pair's_order": {"agree": 10, "disagree": 0}, "mean_difference": -0.306, "mean_absolute_difference_as_percent_of_the_mean_size": 14.3, "mean_absolute_difference_in_changes_between_members_as_percent_of_their_mean_size": 18.4}}}, {"quantity": "heaped less flat, for the whole cluster (positive if flat is lower), in eV", "methods_and_checks": ["Slab DFT in our DFT code, on the lowest flat and heaped clusters that a search with learned potentials and DFT found. Each semilocal method relaxed those, and any hybrid's or VASP's values are single points. A positive binding is a gain. One that breaks or much stretches a bond of the slab counts as reacted, and is used only where no other was found, or where most clusters react. A cluster is heaped if an atom sits on top of others, or stands over 1.2 Å above one and clearly further from the slab, so an upright one counts. Any other is called flat, and can be tilted, puckered or even three-dimensional. Either may be a saddle. This method missed our own marks against measurements. In r²SCAN+rVV10, dimers' binding on metals had a median error of 47% (0.09 eV; always guessing the measured median gives 34%), too strong in 6 of 14, with the right sign in 10 of 11 changes over 0.1 eV. Lone atoms' binding, nearly all on metals, had a median error of 26% (0.53 eV; always guessing the measured median gives 15%), too strong in 21 of 26, with the right sign in 48 of 62 changes over 0.1 eV. Whether the flat cluster of six is the lower gave the observed wetting in 50 of 59 pairs, and wrongly said 'wets' in 9 and 'does not wet' in 0, while guessing that metals alone are wetted gets 50. No nitride, silica or passivated face was among these. The search can miss a form's lowest cluster, and the slab, its mesh or a sheet's cell can be too small. A search of twice the effort from another seed, on 25 random pairs whose surface mostly stays intact, ended over 0.1 eV lower for 8 of 129 structures and as much higher for 1 (by at most 1.2 eV, or 11% of that one's binding against free atoms). It found 6 forms that the first hadn't, and missed 3. With a denser mesh (and a metal one layer thicker) or a wider sheet, the binding per atom of 12 clusters of four against free atoms moved by at most 0.09 eV (2%). Heaped less flat moved by at most 0.11 eV (10% of its mean size), but for one case whose new search missed the lowest heap, by 2.0 eV."], "members": [{"member": "3 atoms", "r²SCAN+rVV10": -0.55, "PBEsol": -0.58, "rev-vdW-DF2": -0.6}, {"member": "6 atoms", "note": "Its flat form's atoms differ in height by 1.2 Å, so that form isn't a level layer.", "r²SCAN+rVV10": -0.19, "PBEsol": -0.33, "rev-vdW-DF2": -0.16}], "agreement": {"margin": 0.05, "all methods": {"on_each_member's_sign": {"agree": 2, "disagree": 0}, "on_each_pair's_order": {"agree": 1, "disagree": 0}}, "PBEsol against r²SCAN+rVV10": {"on_each_member's_sign": {"agree": 2, "disagree": 0}, "on_each_pair's_order": {"agree": 1, "disagree": 0}, "mean_difference": -0.085, "mean_absolute_difference_as_percent_of_the_mean_size": 23.0, "mean_absolute_difference_in_changes_between_members_as_percent_of_their_mean_size": 30.6}, "rev-vdW-DF2 against r²SCAN+rVV10": {"on_each_member's_sign": {"agree": 2, "disagree": 0}, "on_each_pair's_order": {"agree": 1, "disagree": 0}, "mean_difference": -0.01, "mean_absolute_difference_as_percent_of_the_mean_size": 10.8, "mean_absolute_difference_in_changes_between_members_as_percent_of_their_mean_size": 22.2}}}]}